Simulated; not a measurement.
{"formula": "W6AlGe", "space_group": "Pm-3", "property": "plasma frequency and Fermi velocity", "method": {"name": "r²SCAN", "program": "The DFT code and BoltzTraP2 26.3.1", "known_error": "In our tests on 28 metals, its plasma frequencies missed the measured ones by 13% in the median and were mostly too high, most of all in the magnets Fe and FeSn, at 1.7 and 2.6 times the measured."}, "notes": ["BoltzTraP2 interpolated the bands from 119 irreducible k-points. The sums over the Fermi surface are at 300 K, without spin–orbit coupling. The plasma frequency is Drude's, unscreened. All electrons are taken to have one mean free path λ, which isn't calculated. Correlations that make electrons heavier are left out."], "values": {"plasma_frequency_eV": 5.27, "rms_fermi_velocity_1e5_m_per_s": 5.98, "resistivity_times_mean_free_path_1e-16_ohm_m2": 11.2}, "structure": {"cell": {"a": 4.967}, "sites": [["W", "6f", 0.2495, 0, 0.5], ["Al", "1a", 0, 0, 0], ["Ge", "1b", 0.5, 0.5, 0.5]], "relaxed_in": "r²SCAN", "starting_structure": "a guess, made by putting other elements into a structure that a learned potential had relaxed, and scaling its cell"}, "ground_state": {"method": "r²SCAN", "program": "dft", "energy_above_hull_meV_per_atom": 67, "magnetic_order": "none"}, "notes_on_the_results": {"notes": ["On their own k-mesh, these sums have 0.46 states per eV and atom at the Fermi level."]}, "run_times": {"this_property": ["r²SCAN single point with band energies, 2 runs (8 atoms, 432 k-points): 8 s (bands at 48 k-points) and 13 s (bands at 119 k-points) on 4 vCPUs (AMD EPYC).", "r²SCAN single point with band energies (8 atoms, 432 k-points, bands at 320 k-points): 12 s on 16 vCPUs (AMD EPYC).", "BoltzTraP2, band interpolation and Boltzmann transport, 2 runs (8 atoms, 6 bands): 6 s (48 irreducible k-points) and 6 s (119 irreducible k-points) on 4 vCPUs (AMD EPYC).", "Together these used 5.4 vCPU-minutes."]}}